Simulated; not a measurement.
{"material": "C2/m Gd₃BiO₃(100) on F-43m GaAs(110)", "family": "junctions of semiconductors and insulators", "design": {"substrate": "GaAs", "film": "Gd3BiO3", "fit": 1}, "method": "One abrupt interface between two stoichiometric slabs in vacuum, at 0 K, with the film strained to the substrate. Indices are on the axes of each space group's standard setting. Each crystal was relaxed beforehand in r²SCAN+rVV10 in VASP. The learned potential PET-MAD ranked its faces and endings, and with D3 chose the arrangement, and but for magnetic metals and some other magnets set the film's thinning and inner displacements and each slab's far face, which DFT holds as they are. r²SCAN+rVV10 in our DFT code (PAW, 480 eV, dipole correction) relaxed up to 6 Å on each side of the interface, and the same atoms of each slab alone, for up to three pairs of endings. The values are those of the pair with the highest work of separation less the cost of its two cuts, which is the potential's less what the bare slabs gain in DFT. Band edges are those of the unstrained bulk crystals in HSE06, plus any spin–orbit shift from r²SCAN in VASP, lined up by the atoms' potentials in each slab's middle, and followed to the interface along any field there.", "check_against_measurements": {"summary": "The valence offsets were compared with published measurements on 103 pairs, whatever face was measured, and the conduction offsets on 40, many of them derived from measured gaps. They were 0.91 and 0.93 eV off (root mean square). Half of the valence offsets were within 0.38 eV, but 19 missed by over 1 eV, and the worst by 3.9 eV. Sorted afterwards, those with a face that is said to be made neutral by a partly filled plane, or with a warning of a field, did no better than predicting no change, and those with a gap of over 6 eV were about 1.2 eV off. The work and the dipole are unchecked. About a fifth of the library was added after this comparison: most of its magnets, ordered alloys and semimetals, every crystal of over 24 atoms, and those with Pr, Nd or a noble gas.", "properties": {"valence offset": {"bar": "missed, with a mean error in a change of 0.92 eV, against a bar of 0.35 and 1.76 for predicting no change", "least_change_taken_as_resolved": "0.95 eV"}, "conduction offset": {"bar": "missed, with a mean error in a change of 0.70 eV, against a bar of 0.35 and 1.42 for predicting no change", "least_change_taken_as_resolved": "0.95 eV"}}}, "known_limit": "Where our DFT code holds a lanthanide's 4f shell in the core, it uses pslibrary's PAW files with an added f projector. That projector was set by agreement with VASP, so a repeat in VASP isn't wholly independent. Our DFT code often warns that a k-mesh, which is shifted off Γ, lacks the crystal's symmetry. For 107 bulk crystals with that warning, the HSE06 gaps were within 0.1 eV of VASP's. Its effect on the slabs is untested.", "warnings": ["Spin–orbit coupling may close or invert Gd₃BiO₃'s gap, which these edges don't allow for, so they may be out by a few tenths of an eV.", "The 4f electrons of Gd are held in the core, as for a trivalent atom, by pslibrary's PAW files with an added f projector that was set by agreement with VASP.", "Nothing tests how far the two crystals would react in time, or whether this interface could be grown. Other faces, endings or oxygen contents can give very different values."], "caution": "Some of these results are doubtful; see the notes after them.", "substrate": {"formula": "GaAs", "space_group": "F-43m", "lattice_lengths_A": [5.65, 5.65, 5.65], "face": "(110)", "cells_in_the_ending": 1, "outer_planes_before_relaxing": "GaAs, GaAs at 2.0 Å", "on_the_relaxed_bare_face": "each element's outermost atom lies at a depth of 0.0 Å for As and 0.7 Å for Ga", "hse06_gap_eV": 1.31, "r2scan_rvv10_gap_without_spin_orbit_coupling_eV": 1.02, "spin_orbit_coupling_included": true, "bare_ionisation_energy_eV": 5.17, "bare_electron_affinity_eV": 3.87}, "film": {"formula": "Gd3BiO3", "space_group": "C2/m", "lattice_lengths_A": [13.196, 3.935, 11.794], "face": "(100)", "cells_in_the_ending": 1, "outer_planes_before_relaxing": "O, Gd₂Bi at 0.7 Å, GdO at 1.1 Å, O at 1.5 Å", "on_the_relaxed_bare_face": "each element's outermost atom lies at a depth of 0.0 Å for O, 0.5 Å for Bi and 0.7 Å for Gd", "note": "The lattice lengths are the unstrained crystal's, and the bare levels the strained film's.", "hse06_gap_eV": 0.62, "r2scan_rvv10_gap_without_spin_orbit_coupling_eV": 0.48, "spin_orbit_coupling_included": true, "bare_ionisation_energy_eV": 2.54, "bare_electron_affinity_eV": 1.92}, "fit": "1 cell of Gd₃BiO₃(100) on 2 of GaAs(110), with [010] along [1-10], in 45.1 Å² and 104 atoms; the film is strained by +1.5% and −4.2% in the plane and +0.1% along its normal", "values": {"valence_offset_eV": 1.37, "conduction_offset_eV": 0.68, "work_of_separation_J_per_m2": 1.2, "shortest_distance_across_A": 1.98, "interface_dipole_eV": -1.27, "alignment": "a broken gap (type III), with the lower conduction edge in GaAs and the higher valence edge in Gd₃BiO₃"}, "standard_errors": {"valence_offset_eV": 0.2, "conduction_offset_eV": 0.2, "interface_dipole_eV": 0.2}, "definitions": {"valence_offset_eV": "The film's valence edge less the substrate's.", "conduction_offset_eV": "The film's conduction edge less the substrate's.", "work_of_separation_J_per_m2": "The energy to part the interface into two relaxed slabs, with the film still strained.", "shortest_distance_across_A": "The shortest distance between an atom of the substrate and one of the film.", "interface_dipole_eV": "How far joining raises the film's levels against the substrate's, from where a common vacuum level puts them.", "standard_errors": "Rough allowances for tied endings, a field in a slab, charge in r²SCAN's bands or a semimetal's gap on the k-mesh. They aren't statistical, and leave out the method's own error."}, "search": ["the learned potential PET-MAD, with D3's dispersion, relaxed 32 placings, and has a work of separation of 1.23 J/m² for this one", "GaAs ends, before relaxing and in one cell of its face, in GaAs, GaAs at 2.0 Å", "Gd₃BiO₃ ends, before relaxing and in one cell of its face, in O, Gd₂Bi at 0.7 Å, GdO at 1.1 Å, O at 1.5 Å", "the potential has no spin, and was given Y in place of Gd"], "other_endings": [], "bonding": "shortest distance across 1.98 Å (O–Ga, the film's atom first); contacts within 1.17 times their covalent radii and 0.7 Å of both atoms' shortest: O–Ga 2.2 per nm² at 1.98 Å, Bi–Ga 2.2 per nm² at 2.82 Å, Gd–As 6.6 per nm² at 2.96–3.17 Å, Gd–Ga 2.2 per nm² at 3.41 Å", "structure": {"cell_A": [[3.995, 0.0, 0.0], [0.0, 11.299, 0.0], [0.0, 0.0, 60.48]], "symbols": "Ga As Ga As Ga As Ga As Ga As Ga As Ga As Ga As Ga As Ga As Ga As Ga As Ga As Ga As Ga As Ga As Ga As Ga As Ga As Ga As Ga As Ga As Ga As Ga As O Bi Gd Gd Gd O O O O Gd Gd Gd Bi O O Bi Gd Gd Gd O O O O Gd Gd Gd Bi O O Bi Gd Gd Gd O O O O Gd Gd Gd Bi O O Bi Gd Gd Gd O O O O Gd Gd Gd Bi O", "substrate_atoms": 48, "positions_from_the_learned_potential_A": [[1.99, 2.42, 8.14], [3.99, 1.23, 7.47], [3.99, 0.01, 9.62], [1.99, 4.25, 9.72], [2.0, 2.81, 11.72], [3.99, 1.39, 11.69], [0.0, 0.0, 13.7], [2.0, 4.24, 13.7], [2.0, 2.82, 15.7], [0.0, 1.41, 15.7], [0.0, 0.0, 17.7], [2.0, 4.24, 17.7], [2.0, 2.82, 19.7], [0.0, 1.41, 19.7], [0.0, 0.0, 21.69], [2.0, 4.24, 21.69], [2.0, 2.82, 23.69], [0.0, 1.41, 23.69], [0.02, 11.27, 25.66], [1.98, 4.27, 25.66], [2.07, 2.82, 27.59], [0.05, 1.42, 27.62], [3.71, 0.07, 29.6], [2.09, 4.04, 29.63], [1.99, 8.07, 8.14], [3.99, 6.88, 7.47], [3.99, 5.66, 9.62], [1.99, 9.9, 9.72], [2.0, 8.46, 11.72], [3.99, 7.04, 11.69], [0.0, 5.65, 13.7], [2.0, 9.89, 13.7], [2.0, 8.47, 15.7], [0.0, 7.06, 15.7], [0.0, 5.65, 17.7], [2.0, 9.89, 17.7], [2.0, 8.47, 19.7], [0.0, 7.06, 19.7], [0.0, 5.65, 21.69], [2.0, 9.89, 21.69], [2.0, 8.47, 23.69], [0.0, 7.06, 23.69], [3.97, 5.69, 25.71], [2.01, 9.86, 25.7], [1.97, 8.51, 27.73], [3.98, 7.1, 27.76], [0.12, 5.48, 29.59], [1.82, 9.87, 29.82], [3.2, 7.67, 53.01], [1.2, 2.76, 52.75], [3.19, 5.51, 52.33], [3.19, 0.28, 52.29], [1.2, 8.26, 52.22], [1.2, 10.52, 52.0], [1.2, 6.15, 51.66], [3.2, 4.92, 50.22], [3.19, 0.53, 50.08], [3.19, 2.81, 49.86], [1.2, 10.75, 49.6], [1.2, 5.66, 49.44], [3.19, 8.35, 49.5], [1.2, 3.18, 48.85], [1.2, 10.84, 47.38], [3.2, 5.71, 46.72], [1.2, 8.47, 46.74], [1.2, 3.22, 46.62], [3.19, 11.25, 46.36], [3.2, 2.21, 46.25], [3.19, 9.16, 45.92], [1.2, 7.9, 44.53], [1.2, 3.55, 44.19], [1.2, 5.81, 44.09], [3.19, 2.54, 43.83], [3.19, 8.59, 43.71], [1.2, 0.06, 43.72], [3.2, 6.23, 43.06], [3.19, 2.57, 41.59], [1.2, 8.73, 40.92], [3.19, 0.2, 40.94], [3.19, 6.25, 40.82], [1.2, 2.98, 40.56], [1.2, 5.24, 40.46], [1.2, 0.89, 40.12], [3.2, 10.93, 38.73], [3.19, 6.58, 38.39], [3.19, 8.83, 38.29], [1.2, 5.57, 38.03], [1.2, 0.32, 37.91], [3.19, 3.09, 37.92], [1.2, 9.25, 37.26], [1.22, 5.61, 35.8], [3.2, 0.45, 35.12], [1.27, 3.11, 35.1], [1.14, 9.27, 35.04], [3.24, 5.99, 34.81], [3.12, 8.23, 34.62], [3.27, 3.88, 34.35], [1.35, 2.57, 32.89], [1.11, 9.59, 32.84], [1.42, 0.46, 32.32], [3.13, 8.63, 32.28], [3.36, 3.3, 32.18], [0.99, 6.17, 32.12], [3.46, 1.0, 31.37]], "relaxed_positions_A": [[1.99, 2.42, 8.14], [3.99, 1.23, 7.47], [3.99, 0.01, 9.62], [1.99, 4.25, 9.72], [2.0, 2.81, 11.72], [3.99, 1.39, 11.69], [0.0, 0.0, 13.7], [2.0, 4.24, 13.7], [2.0, 2.82, 15.7], [0.0, 1.41, 15.7], [0.0, 0.0, 17.7], [2.0, 4.24, 17.7], [2.0, 2.82, 19.7], [0.0, 1.41, 19.7], [0.0, 0.0, 21.69], [2.0, 4.24, 21.69], [2.0, 2.82, 23.69], [0.0, 1.41, 23.69], [0.01, 11.26, 25.67], [1.97, 4.28, 25.65], [2.07, 2.82, 27.58], [0.05, 1.42, 27.62], [3.72, 0.07, 29.6], [2.05, 4.03, 29.63], [1.99, 8.07, 8.14], [3.99, 6.88, 7.47], [3.99, 5.66, 9.62], [1.99, 9.9, 9.72], [2.0, 8.46, 11.72], [3.99, 7.04, 11.69], [0.0, 5.65, 13.7], [2.0, 9.89, 13.7], [2.0, 8.47, 15.7], [0.0, 7.06, 15.7], [0.0, 5.65, 17.7], [2.0, 9.89, 17.7], [2.0, 8.47, 19.7], [0.0, 7.06, 19.7], [0.0, 5.65, 21.69], [2.0, 9.89, 21.69], [2.0, 8.47, 23.69], [0.0, 7.06, 23.69], [3.97, 5.69, 25.72], [2.0, 9.86, 25.69], [1.94, 8.51, 27.74], [3.95, 7.09, 27.78], [0.09, 5.49, 29.64], [1.81, 9.88, 29.8], [3.21, 7.69, 53.1], [1.21, 2.78, 52.84], [3.2, 5.53, 52.42], [3.2, 0.31, 52.39], [1.21, 8.28, 52.32], [1.21, 10.55, 52.09], [1.21, 6.18, 51.75], [3.21, 4.95, 50.31], [3.2, 0.56, 50.18], [3.2, 2.83, 49.95], [1.21, 10.77, 49.7], [1.21, 5.69, 49.54], [3.2, 8.38, 49.59], [1.21, 3.21, 48.95], [1.21, 10.87, 47.48], [3.21, 5.73, 46.81], [1.21, 8.49, 46.83], [1.21, 3.24, 46.71], [3.2, 11.28, 46.45], [3.21, 2.23, 46.35], [3.2, 9.18, 46.01], [1.21, 7.92, 44.62], [1.21, 3.58, 44.28], [1.21, 5.83, 44.18], [3.2, 2.56, 43.92], [3.2, 8.62, 43.81], [1.21, 0.09, 43.82], [3.2, 6.25, 43.15], [3.2, 2.59, 41.68], [1.21, 8.75, 41.01], [3.2, 0.22, 41.03], [3.2, 6.27, 40.91], [1.21, 3.0, 40.65], [1.21, 5.26, 40.55], [1.21, 0.91, 40.21], [3.21, 10.95, 38.82], [3.2, 6.6, 38.48], [3.2, 8.86, 38.38], [1.21, 5.59, 38.12], [1.21, 0.34, 38.01], [3.2, 3.11, 38.02], [1.21, 9.27, 37.35], [1.22, 5.66, 35.87], [3.23, 0.47, 35.15], [1.28, 3.09, 35.15], [1.17, 9.3, 35.09], [3.24, 6.01, 34.89], [3.15, 8.26, 34.64], [3.27, 3.88, 34.38], [1.36, 2.57, 32.92], [1.13, 9.57, 32.86], [1.45, 0.45, 32.33], [3.16, 8.6, 32.3], [3.37, 3.34, 32.19], [1.07, 6.14, 32.2], [3.49, 1.01, 31.33]], "largest_force_eV_per_A": 0.033}, "notes_on_the_results": {"warnings": ["The slab of Gd₃BiO₃ carries a field, by which its levels are put 0.15 eV higher at the interface than in its middle. The values are less sure for that.", "In r²SCAN's narrower gaps the two crystals' bands overlap, so charge that passes between them may make the offsets too small."]}, "run_times": ["structure search with the learned potential PET-MAD and D3 (104 atoms): 202 s on 16 vCPUs (AMD EPYC).", "r²SCAN+rVV10 potentials and edges of a bulk crystal in our DFT code (2 atoms): 9 s on 16 vCPUs (Intel Xeon).", "HSE06 band edges of a bulk crystal in our DFT code (2 atoms): 11 s on 16 vCPUs (Intel Xeon).", "r²SCAN+rVV10 potentials and edges of a bulk crystal in our DFT code (14 atoms): 13 s on 16 vCPUs (Intel Xeon).", "HSE06 band edges of a bulk crystal in our DFT code (14 atoms): 165 s on 16 vCPUs (Intel Xeon).", "r²SCAN+rVV10 relaxation of a slab in our DFT code, 2 runs (56 to 104 atoms): 172 to 1,724 s each on 16 vCPUs (AMD EPYC).", "r²SCAN+rVV10 single point of a slab in our DFT code, 2 runs (56 to 104 atoms): 159 to 624 s each on 16 vCPUs (AMD EPYC, Intel Xeon).", "r²SCAN+rVV10 relaxation of a slab in our DFT code (48 atoms): 39 s on 16 vCPUs (AMD EPYC).", "r²SCAN+rVV10 single point of a slab in our DFT code (48 atoms): 44 s on 16 vCPUs (AMD EPYC)."]}